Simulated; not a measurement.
{"property": "binding of a point defect to a dislocation", "host": "Ta", "host_structure": "bcc", "dislocation": "1/2⟨111⟩ edge dislocation", "burgers_vector": "1/2⟨111⟩, 2.84 Å long", "line": "⟨112⟩", "glide_plane": "{110}", "defect": "interstitial H", "series": ["Interstitials at the 1/2⟨111⟩ edge dislocation in Ta, by defect", "Interstitial H at the dislocations of Ta, by dislocation", "Interstitial H at the 1/2⟨111⟩ edge dislocation in bcc elements, by host"], "definition": "The defect's energy in the perfect crystal less that at its best place found at the core, each over the same cell without it, so that a positive value means attraction. The defect is defined by the atoms added and removed, and may take any shape.", "cell": "A periodic cell of 414 atoms, 8.0 Å long along the line, has two straight dislocations of opposite sign. Each lies 20 Å from the nearest other, and the cell was strained to cancel its mean normal stresses across the line, which leaves shear stresses of up to 0.3 GPa. One dislocation takes the defect.", "method": "Plane-wave PAW DFT in our DFT code, at 0 K, with no vibrations or spin–orbit coupling. Every run has a cutoff of 330 eV (the middle of its fade, and below the program's default for many elements), with our DFT code's larger frozen core for Ta, and Gaussian smearing of 0.25 eV. PBEsol relaxed the structures, at its own lattice. The values in r²SCAN and RPBE are single points on those, scaled to each one's own volume. Each supercell's energy follows our DFT code's search for lower electronic states, magnetic ones included. The reference is a perfect supercell of 216 atoms with the same length along the line. Forces are under 0.02 eV/Å, with the atoms over 11 Å across the line from the defect held, on a 1×1×2 k-mesh that is shifted by a quarter step. Half-shifted meshes of 2×2×8 and 3×3×8 in the two cells, run from the same moments with no new search, change PBEsol's binding by -0.01 eV, which is added to each method's value. They also decide between places within 0.08 eV.", "search": "At the core the learned potential PET-MAD made 88 relaxations, from unlike hollows and other places and from random leaps. DFT relaxed 4 structures: the lowest of those. The perfect crystal was searched likewise, with 1 in DFT.", "known_errors": "This kind of calculation narrowly missed its check against measurements. r²SCAN gave 9 of 13 bindings within a factor of 1.5 (median error 18%), while H in Al, N in Fe, O in Ta and Ag in Al were 36 to 70% too weak. Differences between like cases had 13 of 16 signs right, but a median error of 53%, where 50% was allowed. That covers only the hosts Al, Fe, Ni, Cu, Ag, Ta and W. In a test with embedded-atom potentials, this cell bound a vacancy 8% more strongly in W and 2% more strongly in Fe than a cell over twice as wide. In 5 DFT repeats, a line at least half as long again changed the binding by 0.015 eV (3%) on average. In 11 random cases, a search twice as wide and from another seed changed none by over 0.03 eV (3%). On nine bindings in Al, Cu, Mo and W, eight of them in smaller cells, r²SCAN in VASP differed by 0.012 eV (2%) on average, and by at most 0.035 eV (9%). On 27 in Al, Nb and Ta it differed by 0.029 eV (4%) on average, and most for Fe, whose moments differed too: by 0.12 eV (14%) in Ta, and by 0.23 eV in Nb, where our DFT code found no binding. In 58 tests of r²SCAN, PBEsol and RPBE on small cells, these settings gave forces within 0.5% of those at 600 eV with the default cores.", "binding_energy_eV": {"PBEsol": 0.2, "r²SCAN": 0.18, "RPBE": 0.17}, "agreement": "All find attraction. They span 0.03 eV, or 16% of their mean size.", "by_place": {"about": "PBEsol's binding at each unlike place that it relaxed, on the relaxations' mesh, plus the finer meshes' change of the best place's binding. So the other rows can be 0.1 eV off.", "columns": ["x from the core's middle (Å)", "y", "the clean site's volume (% over the crystal's)", "nearest atoms", "binding (eV)"], "rows": [[1.0, 2.2, 5.8, "4 Ta at 1.97–2.00 Å", 0.2], [-0.2, 1.2, 4.9, "4 Ta at 1.95–2.11 Å", 0.12], [-3.1, 2.3, 4.0, "4 Ta at 1.95–1.97 Å", 0.11]]}, "structures_in_PBEsol": {"about": "Of the main states. Atoms are given in Å from the guest, with z along the line, and at the core y normal to {110}. The crystal's nearest neighbours are 2.84 Å apart. An interstitial's clean site is the six nearest atoms of the clean cell. A Löwdin charge depends on its basis, and suits only a comparison of the two places.", "clean_core": {"atoms_unlike_the_crystal's_by_common_neighbour_analysis_in_8.04_ang_of_line": {"other": 13}}, "at_the_core": {"ang_from_the_core's_middle": 2.4, "side": "away from the extra half-plane (stretched)", "clean_site's_Voronoi_volume_percent_over_the_crystal's": 5.8, "nearest_atoms": "4 Ta at 1.97–2.00 Å", "host_atoms_that_moved_over_0.3_bonds": 0, "Lowdin_charge_e": -0.12, "moment_added_to_the_cell_muB": 0.0, "atoms": ["H 0.00 0.00 0.00", "Ta 0.65 -0.44 -1.80", "Ta -0.53 1.84 -0.48", "Ta -1.75 -0.45 0.86", "Ta 1.72 -0.39 0.95", "Ta 0.50 1.85 2.23", "Ta 0.72 -2.88 -0.32", "Ta 2.52 1.91 -0.45", "Ta -2.68 -0.43 -1.89", "Ta -1.85 -2.89 -0.61", "Ta -0.45 -0.42 3.55", "Ta -1.00 -2.86 2.18", "Ta -2.53 1.84 2.20", "Ta 1.50 1.86 -3.14", "Ta -1.52 1.82 -3.16", "Ta 1.59 -2.82 2.38", "Ta -3.53 1.87 -0.50", "Ta 3.73 -0.25 -1.78", "Ta -0.15 -2.88 -3.08"]}, "in_the_perfect_crystal": {"nearest_atoms": "4 Ta at 1.90–1.91 Å", "host_atoms_that_moved_over_0.3_bonds": 0, "Lowdin_charge_e": -0.1, "moment_added_to_the_cell_muB": 0.0, "atoms": ["H 0.00 0.00 0.00", "Ta 0.49 -1.80 0.35", "Ta -1.47 0.61 -1.04", "Ta -0.48 0.62 1.74", "Ta 1.48 0.62 -1.03", "Ta -2.38 -1.74 0.34", "Ta -0.47 -1.75 -2.36", "Ta 2.39 0.60 1.69", "Ta 0.48 2.93 0.34", "Ta 0.48 0.59 -3.67", "Ta -1.42 -1.74 3.02", "Ta -3.32 0.59 1.68", "Ta 2.38 -1.73 -2.35", "Ta 1.43 -1.74 3.02", "Ta 3.32 -1.74 0.34", "Ta -0.47 2.92 -2.34", "Ta -2.37 2.92 0.33"]}}, "run_times": ["PBEsol relaxation of the host alone in the dipole's cell, with a search for lower electronic states, in our DFT code (414 atoms): 88 s on one H200.", "a search of a defect's sites and shapes, with the learned potential PET-MAD, 2 runs (216 to 414 atoms): 112 to 188 s each on 16 vCPUs (Intel Xeon).", "PBEsol relaxation of the defect in the dipole's cell, with a search for lower electronic states, in our DFT code, 4 runs (415 atoms): 84 to 88 s each on one H100.", "PBEsol single point of the host alone in the dipole's cell, on a finer mesh, in our DFT code (414 atoms): 34 s on one H100.", "PBEsol single point of the defect in the dipole's cell, on a finer mesh, in our DFT code (415 atoms): 33 s on one H100.", "r²SCAN single point of the defect in the dipole's cell, with a search for lower electronic states, in our DFT code (415 atoms): 123 s on one H100.", "r²SCAN single point of the host alone in the dipole's cell, with a search for lower electronic states, in our DFT code (414 atoms): 118 s on one H100.", "RPBE single point of the defect in the dipole's cell, with a search for lower electronic states, in our DFT code (415 atoms): 68 s on one H100.", "RPBE single point of the host alone in the dipole's cell, with a search for lower electronic states, in our DFT code (414 atoms): 64 s on one H200.", "PBEsol relaxation of the host alone in the perfect supercell, with a search for lower electronic states, in our DFT code (216 atoms): 687 s on 16 vCPUs (AMD EPYC).", "PBEsol relaxation of the defect in the perfect supercell, with a search for lower electronic states, in our DFT code (217 atoms): 29 s on one H100.", "PBEsol single point of the host alone in the perfect supercell, on a finer mesh, in our DFT code (216 atoms): 20 s on one H200.", "PBEsol single point of the defect in the perfect supercell, on a finer mesh, in our DFT code (217 atoms): 22 s on one H100.", "r²SCAN single point of the defect in the perfect supercell, with a search for lower electronic states, in our DFT code (217 atoms): 40 s on one H100.", "r²SCAN single point of the host alone in the perfect supercell, with a search for lower electronic states, in our DFT code (216 atoms): 1,145 s on 16 vCPUs (AMD EPYC).", "RPBE single point of the defect in the perfect supercell, with a search for lower electronic states, in our DFT code (217 atoms): 24 s on one H100.", "RPBE single point of the host alone in the perfect supercell, with a search for lower electronic states, in our DFT code (216 atoms): 814 s on 16 vCPUs (AMD EPYC)."]}